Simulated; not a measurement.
{"property": "ideal shear strength", "host": "FeAl", "host_structure": "B2", "load": "shear on (1 1 0) along [0 0 1]", "series": ["Ideal strengths of B2 FeAl", "The ideal strength of B2 crystals in shear on (1 1 0) along [0 0 1]"], "definition": "The crystal's (1 1 0) planes, whose normal is z, are sheared evenly towards [0 0 1], which is x, with its atoms and the other five stresses relaxed. The ideal strength is the first peak of the true stress against the engineering strain, along a path that keeps the cell's periodicity and the symmetry that the load leaves. It is an upper bound for a crystal with no defects, and real ones usually fail far below it.", "method": "r²SCAN, PBEsol and RPBE each relaxed the crystal and followed its own path, in VASP 6.6.1 (a patched build), in a cell of 2 atoms with 6,750 k-points and Methfessel–Paxton smearing of 0.2 eV. All values are from plane waves to 600 eV and the PAW datasets Fe_sv_GW and Al. Stresses were corrected for the basis's Pulay stress. An optimiser of ours relaxed whatever the load's symmetry leaves free, until what was left should change the stress by about 1% or 0.02 GPa, though a point, even the peak, can be some 6% high where the crystal is about to give way. The highest point was then nudged, within that symmetry, and relaxed again more tightly. A fall of under 2% or 0.12 GPa isn't counted as a peak. The peak is the highest calculated point, so its strain can be off by half a step, and its stress can be about 2% low. The runs had no spin. r²SCAN's path was tested near its highest stress, and further back if it was unstable there. The test took the phonons by finite displacements (Phonopy), at the 16 wavevectors of a supercell of 32 atoms with 192 k-points, and long waves in every direction from the elastic constants under that stress. It misses instabilities at other wavevectors, and any that has healed by that strain. Wavevectors are in the conventional cell's reciprocal vectors. There is no spin–orbit coupling, zero-point motion or temperature.", "known_errors": "On the cases calculated so far, the main method missed its check against published measurements, most of them taken from abstracts or at second hand: a crystal's lowest limit in shear differed from the stress at an indenter's first pop-in by 38% (1.9 GPa) at the median of 22 crystals, and was the higher in 12, and the order was right in 83% of the pairs whose measurements differ by over 30%. In a sample of cases, a finer k-mesh with less smearing moved most peaks by under 1%, but several metals' by up to 7%. Where a curve pauses, the mesh can also decide whether that pause counts as the first peak, and so change the value severalfold. Single points in a second code, our DFT code, on the same structures gave most peak stresses within 2%, and all over 1 GPa within 6%. A metal's first slope is less certain than its peak. ", "doubts": ["r²SCAN gives the unstrained FeAl moments of up to 0.84 μB, which lower it by 41 meV an atom. It isn't a ferromagnet, so that was taken as the functional's error, and its own atoms were given no moments.", "Some of these results are doubtful; see the notes after them."], "peak_stress_GPa": {"r2SCAN": 24.1, "PBEsol": 23.0, "RPBE": 20.1}, "agreement": "The methods span 4 GPa, or 18% of their mean size.", "strain_at_the_peak_percent": {"r2SCAN": 28.0, "PBEsol": 24.5, "RPBE": 24.5}, "how_the_path_ends": {"r2SCAN, PBEsol and RPBE": "The stress passes through a smooth peak."}, "earlier_instability": "In r²SCAN the path becomes unstable at about 14.3% strain and 19.5 GPa, which is 81% of its highest stress, by a soft phonon at q = (0, 0.5, 0.5). Beyond that the crystal would leave this path. It may fail there, or turn into a less symmetric form that carries more, which wasn't followed.", "peak_stress_over_modulus_under_this_load_r2SCAN": 0.148, "unstrained_crystal": {"space_group": "Pm-3m (221)", "conventional_cell_to_which_the_indices_refer": {"r2SCAN": {"a_ang": 2.84}, "PBEsol": {"a_ang": 2.842}, "RPBE": {"a_ang": 2.89}}, "modulus_under_this_load_from_the_elastic_constants_r2SCAN_GPa": 163, "the_same_from_a_parabola_through_the_path's_first_three_points_r2SCAN_GPa": 164, "structure_r2SCAN": {"cell_ang": [[0.0, 2.008, 2.008], [0.0, -2.008, 2.008], [2.84, 0.0, 0.0]], "atoms_ang": ["Fe 0.000 0.000 0.000", "Al 1.420 0.000 2.008"]}}, "path_r2SCAN": {"columns": ["strain_percent", "stress_GPa", "energy_meV_per_atom", "volume_change_percent", "strain_along_z_percent", "the_Fe–Al_bond_that_stretches_most_ang"], "rows": ["0.0 | 0.0 | 0.0 | 0.0 | 0.0 | 2.459", "1.4 | 2.28 | 1.1 | 0.0 | 0.0 | 2.476", "3.5 | 5.65 | 7.1 | 0.1 | 0.2 | 2.503", "7.0 | 10.9 | 27.9 | 0.3 | 0.7 | 2.552", "10.5 | 15.6 | 61.4 | 0.8 | 1.6 | 2.605", "14.0 | 19.3 | 105.3 | 1.4 | 2.7 | 2.663", "17.5 | 21.9 | 157.3 | 2.1 | 4.0 | 2.724", "21.0 | 23.4 | 214.3 | 2.9 | 5.4 | 2.786", "24.5 | 24.0 | 273.5 | 3.8 | 6.8 | 2.85", "28.0 | 24.1 | 333.0 | 4.7 | 8.1 | 2.915", "31.5 | 23.7 | 392.0 | 5.7 | 9.4 | 2.978", "35.0 | 22.9 | 449.5 | 6.6 | 10.5 | 3.04"]}, "tests_of_stability_r2SCAN": {"columns": ["strain_percent", "lowest_phonon", "stiffness_of_the_softest_long_wave_GPa"], "rows": ["14.0 | 0.77 THz at q = (0, 0.5, 0.5) | 54.9", "17.5 | 2.44i THz at q = (0, 0.5, 0.5) | 42.6", "21.0 | 3.68i THz at q = (0, 0.5, 0.5) | 22.0"]}, "path_PBEsol_strain_percent_and_stress_GPa": "0.0 0.0; 1.4 2.22; 3.5 5.49; 7.0 10.6; 10.5 15.1; 14.0 18.6; 17.5 21.1; 21.0 22.5; 24.5 23.0; 28.0 22.8; 31.5 22.1", "path_RPBE_strain_percent_and_stress_GPa": "0.0 0.0; 1.4 1.98; 3.5 4.9; 7.0 9.47; 10.5 13.4; 14.0 16.5; 17.5 18.7; 21.0 19.8; 24.5 20.1; 28.0 20.0; 31.5 19.5", "at_the_highest_stress_r2SCAN": {"space_group": "C2/m (12)", "stresses_xx_yy_zz_yz_xz_xy_GPa_tension_positive": [0.01, 0.0, 0.0, 0.0, 24.1, 0.0], "bonds_in_the_cell_with_their_lengths_unstrained_and_here_ang": ["2 Fe–Al: 2.46 to 2.91", "2 Fe–Fe: 2.84 to 3.00", "2 Al–Al: 2.84 to 3.00", "4 Fe–Al: 2.46 to 2.43", "1 Fe–Fe: 2.84 to 2.76", "1 Al–Al: 2.84 to 2.76", "2 Fe–Al: 2.46 to 2.32"], "structure": {"cell_ang": [[0.562, 1.998, 2.172], [0.562, -1.998, 2.172], [2.764, 0.0, 0.0]], "atoms_ang": ["Fe 0.000 0.000 0.000", "Al 1.944 0.000 2.172"]}}, "notes_on_the_results": {"doubts": ["At the highest stress, r²SCAN has a state with moments of up to 2.16 μB that is 172.7 meV an atom lower. On the same structure its stress is about 13.6 GPa, against 24.1 without spin."]}, "run_times": ["r²SCAN relaxation of the crystal, in VASP (2 atoms): 141 s on 16 vCPUs (AMD EPYC).", "r²SCAN relaxations along the path, in VASP, 2 runs (2 atoms): 1,244 to 1,384 s each on 16 vCPUs (AMD EPYC, Intel Xeon).", "r²SCAN single point at the peak, and a trial of moments, in VASP (2 atoms): 362 s on 16 vCPUs (AMD EPYC).", "r²SCAN phonons and stiffness of the unstrained crystal, in VASP (32 atoms): 2,928 s on 32 vCPUs (AMD EPYC).", "r²SCAN phonons and stiffness of the strained crystal, in VASP, 3 runs (32 atoms): 18,882 to 27,265 s each on 32 vCPUs (AMD EPYC).", "PBEsol relaxation of the crystal, in VASP (2 atoms): 16 s on 16 vCPUs (Intel Xeon).", "PBEsol relaxations along the path, in VASP (2 atoms): 563 s on 16 vCPUs (AMD EPYC).", "RPBE relaxation of the crystal, in VASP (2 atoms): 35 s on 16 vCPUs (AMD EPYC).", "RPBE relaxations along the path, in VASP (2 atoms): 783 s on 16 vCPUs (AMD EPYC)."]}